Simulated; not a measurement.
{"reaction": "AlH(CH3)2 + SiF2 → Al(SiHF2)(CH3)2", "what": "Insertion in the gas: SiF2 inserts into the Al–H bond.", "about": "One reaction of two uncharged molecules in the gas. The first is a precursor for atomic layer or chemical vapour deposition, a fragment of one or the product of its earlier exchanges, and the other a co-reactant, etchant, by-product or radical that it may meet. Such reactions run where doses overlap, and are only analogues of those on a surface. The reaction was listed by rule, so the same pair may react faster in another way, and its molecules may never have been made. Each is taken as a monomer, though some, such as BH3 and many of Al's, dimerise. Formulas show which atoms are joined, and no multiple bonds.", "method": {"program": "PySCF 2.15.1, in Gaussian basis sets with density fitting. Elements beyond Kr have scalar-relativistic core potentials, and lighter ones no relativity.", "search": "The learned potential OrbMol-v2 searched each molecule's shapes, conformers and spins. It sought the path from random guesses with the bonds half made, and by drawing the free molecules together, and followed each saddle down on both sides. Isomers of one complex are taken to interconvert freely.", "structures": "The lowest few forms of each molecule and the lowest path's saddles were relaxed in ωB97X-D3(BJ), in def2-TZVP with def2-SVP on C and H. So were that path's intermediates, and the reactants' complex and the deepest one where the potential binds them by over 34 kJ/mol, in one whole spin. That functional also gave the harmonic vibrations (by finite differences), the dipoles, the Mayer bond orders and the Hirshfeld charges, whose free atoms are spherical, spin-restricted Hartree–Fock ones.", "energies": "Single points on those structures in def2-TZVPD, with no counterpoise correction. ωB97M-V is the main method, and each molecule has the spin that is lowest in it. Open shells are unrestricted, and so is a singlet saddle, pair's complex or molecule with a partly filled d shell, where ωB97X-D3(BJ) finds that lower. Those states were tested for stability only in that functional, from which the others start. The d⁰ molecules of Cr, Ru and Os were tested too, unless a doubt says otherwise, but are taken as open shells only where all four functionals prefer that by 8 kJ/mol or more, since exact exchange favours it. Other singlet molecules are restricted and untested. r²SCAN has no exact exchange, and usually puts barriers too low. Spin–orbit coupling is left out, but for the levels of free O, OH and halogen atoms, which are from separate first-order PBE0 runs in our DFT code.", "CCSD(T)": "On restricted Hartree–Fock orbitals with a frozen core, in def2-TZVPP, plus MP2's change on going to def2-QZVPP. It isn't extrapolated to a complete basis. Transition metals' outer s and p shells, and the d shells of Ga to Br and In to I, are correlated in these valence bases with no counterpoise correction, which overbinds their saddles and complexes (by up to 26 kJ/mol, or 39%, in a few tests in MP2).", "thermal_terms": "Ideal gases at 1 bar, of rigid rotors with unscaled harmonic vibrations, each in one conformer. The entropy of modes under about 100 cm⁻¹ is damped by Grimme's formula. All the methods share these terms.", "rates": "Transition-state theory from the free reactants over each saddle, with Eckart's tunnelling. That is in series with their meeting, as hard spheres 5 Å across, and with the products' parting, by detailed balance with such a meeting (or for a single product, with its falling apart at kT/h). They're forward rates, in the limit of high pressure, with any complex in a steady state. An error of 10 kJ/mol changes one eightfold at 300 °C. The shared entropies' error can be tenfold too, and isn't in the spread."}, "known_errors": ["Against measurements on small molecules, ωB97M-V missed three of our five marks. Its reaction enthalpies are off by 7 kJ/mol on average (8%) in 27 cases with no transition metal, which passed, and by 20 (24%) in 14 with one, which missed. Its 16 rates of abstraction are off threefold on average, which passed. Its 12 other rates are off twentyfold, and their changes between like cases by 106%, which missed. The worst are its only two of transition metals: Ti(NMe2)4 with NH3 is ten million times too slow, for no known reason, and Fe(CO)4 with H2, which changes spin, 20,000 times too fast. Its 20 activation energies are off by 7 kJ/mol (42%), which missed. In that order CCSD(T), which lacks that Ti case, is off by 6%, 16%, elevenfold, eightfold and 21%. Four more cases have no calculated rate. Nearly all the rates are of silanes and germanes, and none is of Mo, W, Ru, Rh or Ir, nor of an exchange between centres, a silylation, an addition to an oxo or a transfer of O.", "In 47 random cases with a rate, most of them small, a separate search from other random starts gave one over ten times higher in 1 (2%), by 300,000 times, and over ten times lower in 2.", "DFT refines only the potential's lowest saddle for a stage, unless that fails. "], "molecules": {"AlH(CH3)2": {"spin": "singlet", "reacting_bonds": ["Al–H 1.59 Å, order 0.94"], "charges_e": ["Al +0.55"], "dipole_D": 0.75, "symmetry_number": 2}, "SiF2": {"spin": "singlet", "dipole_D": 1.09, "symmetry_number": 2}, "Al(SiHF2)(CH3)2": {"spin": "singlet", "reacting_bonds": ["Al–Si 2.47 Å, order 0.86", "Si–H 1.49 Å, order 0.93"], "charges_e": ["Al +0.52", "Si +0.33"], "dipole_D": 2.96, "symmetry_number": 1}}, "the_parted_bond_in_the_product": "Al–H 3.46 Å, order 0.00", "reaction_enthalpy_at_298_K_kJ_mol": {"ωB97M-V": -101.8, "PW6B95-D3(BJ)": -119.0, "PBE0-D3(BJ)": -135.2, "r²SCAN-D4": -135.4, "CCSD(T)": -118.9, "range": "33.6 kJ/mol, 28% of their mean size", "signs": "agree"}, "of_which_zero_point_kJ_mol": 11.4, "reaction_entropy_at_298_K_J_mol_K": -153.6, "ωB97M-V_reaction_free_energy_at_1_bar_kJ_mol": {"100 °C": -43.7, "200 °C": -27.3, "300 °C": -11.0, "400 °C": 5.3}, "paths": [{"whole_spin": "singlet", "tries": 64, "path": "The lowest found. A lower one may exist.", "stages": [{"no_barrier": "On the potential the free reactants can fall together into the product with no barrier. ωB97X-D3(BJ) single points at 21 places on that approach, from +1 to -151 kJ/mol over those molecules in their lowest spins, show none over 4 kJ/mol, though one between two of them wouldn't show, and that functional and basis tend to bind more than ωB97M-V does."}], "lowest_complexes_found": [{"what": "an intermediate with both the old and the new bonds, off the path that was found", "enthalpy_over_the_free_reactants_at_298_K_kJ_mol": {"ωB97M-V": -92.4, "PW6B95-D3(BJ)": -102.5, "PBE0-D3(BJ)": -103.9, "r²SCAN-D4": -109.6, "range": "17.2 kJ/mol, 17% of their mean size", "signs": "agree"}, "entropy_at_298_K_J_mol_K": -166.3, "parting": ["Al–H 1.76 Å, order 0.42"], "forming": ["Al–Si 2.75 Å, order 0.23", "Si–H 1.74 Å, order 0.51"], "other_bonds_between_the_two": ["Al–F 1.85 Å, order 0.53"], "charge_on_the_first_reactants_atoms_e": 0.08}]}], "rates": {"no_saddle": "The methods enter only by the reaction's free energy, so their agreement says nothing of the rate's error.", "°C": [100, 200, 300, 400], "log10_rate_constant_cm3_per_molecule_and_s": {"hard spheres": [-9.4, -9.3, -9.3, -9.3]}, "ωB97M-V_log10_chance_per_collision": [0.0, 0.0, 0.0, 0.0], "ωB97M-V_limited_at_300_°C_by": "the reactants' meeting, so this is only a ceiling, and the need to line up can make the real rate far lower"}, "doubts": ["A single product has to lose its energy in collisions, so at a reactor's low pressure the rate can be far lower, or the product may fall apart in another way."], "run_times": ["search over shapes, conformers and spins, with the learned potential OrbMol-v2, 3 runs (3 to 13 atoms): 10 to 33 s each on 4 vCPUs (AMD EPYC).", "ωB97X-D3(BJ) relaxations and vibrations, and single points in four functionals, in PySCF, 2 runs (3 to 10 atoms): 40 to 106 s each on 4 vCPUs (AMD EPYC).", "ωB97X-D3(BJ) relaxations and vibrations, and single points in four functionals, in PySCF (13 atoms): 374 s on 8 vCPUs (AMD EPYC).", "search for a reaction's path, with the learned potential OrbMol-v2 (13 atoms): 272 s on 16 vCPUs (AMD EPYC).", "ωB97X-D3(BJ) single points along a path, in PySCF (13 atoms): 107 s on 8 vCPUs (AMD EPYC).", "ωB97X-D3(BJ) relaxation of a complex, its vibrations, and single points in four functionals, in PySCF (13 atoms): 425 s on 8 vCPUs (AMD EPYC).", "CCSD(T) in a triple-zeta basis, and MP2 in that and a quadruple-zeta one, in PySCF, 2 runs (3 to 10 atoms): 43 to 158 s each on 4 vCPUs (AMD EPYC).", "CCSD(T) in a triple-zeta basis, and MP2 in that and a quadruple-zeta one, in PySCF (13 atoms): 1,029 s on 16 vCPUs (AMD EPYC)."]}